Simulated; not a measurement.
{"series": "Diffusion of S in place of Si, with one Si vacancy, along interfaces of MoSi2 (C11b)", "what_changes": "the liner or cap", "about": "These values are gathered from the members' own records, and the series may have further members that aren't given here. A pair of members is compared in the methods that have both. The methods disagree on it if two put it in opposite orders, each by more than any stated margin, and it's otherwise too close to tell if one is within that margin. Signs are counted likewise. A percentage is null where the mean size is within the margin. Agreement between methods doesn't show that they're right.", "quantities": [{"quantity": "migration barrier in the easiest direction, in eV", "methods_and_checks": [{"for": ["coincidence interface of tetragonal MoSi2(110) with N-terminated TiN(111)", "coincidence interface of tetragonal MoSi2(110) with N-terminated WC-type TaN(0001)", "coincidence interface of tetragonal MoSi2(110) with N-terminated wurtzite AlN(000-1)", "coincidence interface of tetragonal MoSi2(110) with O-terminated α-quartz SiO2(0001)", "coincidence interface of tetragonal MoSi2(110) with Ru(0001)", "coincidence interface of tetragonal MoSi2(110) with Si-terminated 3C-SiC(111)", "coincidence interface of tetragonal MoSi2(110) with Ta-terminated WC-type TaN(0001)", "coincidence interface of tetragonal MoSi2(110) with Ti(0001)", "coincidence interface of tetragonal MoSi2(110) with Ti-terminated TiN(111)", "coincidence interface of tetragonal MoSi2(110) with TiN(001)", "coincidence interface of tetragonal MoSi2(110) with bcc Ta(110)", "coincidence interface of tetragonal MoSi2(110) with β-Si3N4(0001)"], "about": "r²SCAN forms and saddles in the DFT code, from a learned potential's search, with the other methods as single points on those structures, scaled to their own lattices. They're at 0 K, with one defect in a small periodic cell. Each migration barrier counts from the lowest state in its own cell, so an interface that binds the mover can have a higher one than the crystal and still carry more. A migration barrier leaves out the cost of forming the defect. Antisites weren't sought beside a guest, while one of the host's own defects stands for any small group that was found with that atom less or more. Guests weren't tried inside the liner or cap. This sort missed its lab check, of activation energies along wires' interfaces. Differences between liners or caps were off by 0.39 eV, or 128% of their measured size. Real liners and caps are often amorphous, and ours are crystals."}, {"for": ["coincidence interface of tetragonal MoSi2(110) with hcp Co(0001)"], "about": "Each migration barrier counts from the lowest state in its own cell, so an interface that binds the mover can have a higher one than the crystal and still carry more. A migration barrier leaves out the cost of forming the defect. Antisites weren't sought beside a guest, while one of the host's own defects stands for any small group that was found with that atom less or more. Guests weren't tried inside the liner or cap. This sort missed its lab check, of activation energies along wires' interfaces. Differences between liners or caps were off by 0.39 eV, or 128% of their measured size. Real liners and caps are often amorphous, and ours are crystals."}, {"for": ["coincidence interface of tetragonal MoSi2(110) with two sheets of graphene"], "about": "r²SCAN+rVV10 forms and saddles in the DFT code, from a learned potential's search, with the other methods as single points on those structures, scaled to their own lattices. They're at 0 K, with one defect in a small periodic cell. Each migration barrier counts from the lowest state in its own cell, so an interface that binds the mover can have a higher one than the crystal and still carry more. A migration barrier leaves out the cost of forming the defect. Antisites weren't sought beside a guest, while one of the host's own defects stands for any small group that was found with that atom less or more. Guests weren't tried inside the liner or cap. This sort missed its lab check, of activation energies along wires' interfaces. Differences between liners or caps were off by 0.39 eV, or 128% of their measured size. Real liners and caps are often amorphous, and ours are crystals."}], "members": [{"member": "coincidence interface of tetragonal MoSi2(110) with N-terminated TiN(111)", "r²SCAN": 1.9, "PBEsol": 1.82, "RPBE": 1.66}, {"member": "coincidence interface of tetragonal MoSi2(110) with N-terminated WC-type TaN(0001)", "note": "The clean interface already has Si near a site of the crystal's Mo (0.3 Å from the plane). Sites here are named by their atoms in the clean cell. So a guest or vacancy in such an atom's place is really on the other sublattice, and its binding includes that antisite's removal, while the other element in its place restores the crystal's order.", "r²SCAN": 2.3, "PBEsol": 2.07, "RPBE": 1.89}, {"member": "coincidence interface of tetragonal MoSi2(110) with N-terminated wurtzite AlN(000-1)", "note": "At the interface a lone Si vacancy's lowest form has antisites in r²SCAN. Those weren't sought systematically beside the guest, so the pair may be only metastable, and its values don't compare with that vacancy's.", "r²SCAN": 2.47, "PBEsol": 2.26, "RPBE": 2.21}, {"member": "coincidence interface of tetragonal MoSi2(110) with O-terminated α-quartz SiO2(0001)", "note": "For S in place of Si, with one Si vacancy, at the interface: the host can rebuild around it into a structure that is 0.07 eV lower in r²SCAN, at the relaxations' settings. That was set aside, so its forms here are only metastable, and a route through rebuilt ones might have a lower top. The clean interface already has Mo on a site of the crystal's Si (1.3 Å from the plane). Sites here are named by their atoms in the clean cell. So a guest or vacancy in such an atom's place is really on the other sublattice, and its binding includes that antisite's removal, while the other element in its place restores the crystal's order.", "r²SCAN": 3.24, "PBEsol": 3.21, "RPBE": 3.19}, {"member": "coincidence interface of tetragonal MoSi2(110) with Ru(0001)", "r²SCAN": 2.32, "PBEsol": 2.31, "RPBE": 2.18}, {"member": "coincidence interface of tetragonal MoSi2(110) with Si-terminated 3C-SiC(111)", "note": "For S in place of Si, with one Si vacancy, at the interface: at its highest point in either direction the two sides have sheared by 0.6 Å, which one defect couldn't do to a wide interface, so that barrier may depend on the cell's width.", "r²SCAN": 2.33, "PBEsol": 2.19, "RPBE": 2.05}, {"member": "coincidence interface of tetragonal MoSi2(110) with Ta-terminated WC-type TaN(0001)", "note": "For S in place of Si, with one Si vacancy, at the interface: its highest hop along [-111] moves 4 atoms at once, by 8.0 Å in all, in a cell only 9.0 Å wide, so its barrier may depend on that width.", "r²SCAN": 2.52, "PBEsol": 2.21, "RPBE": 2.25}, {"member": "coincidence interface of tetragonal MoSi2(110) with Ti(0001)", "note": "For S in place of Si, with one Si vacancy, at the interface: the host can rebuild around it into a structure that is 1.50 eV lower in r²SCAN, at the relaxations' settings. That was set aside, so its forms here are only metastable, and a route through rebuilt ones might have a lower top. For S in place of Si, with one Si vacancy, at the interface: it probably lies lower just beyond the searched zone, so it may not stay at the interface. For S in place of Si, with one Si vacancy, at the interface: its highest hop along [-111] moves 5 atoms at once, by 7.9 Å in all, in a cell only 9.0 Å wide, so its barrier may depend on that width.", "r²SCAN": 2.31, "PBEsol": 2.24, "RPBE": 2.14}, {"member": "coincidence interface of tetragonal MoSi2(110) with Ti-terminated TiN(111)", "note": "For S in place of Si, with one Si vacancy, at the interface: its highest hop along [-111] moves 4 atoms at once, by 8.4 Å in all, in a cell only 9.0 Å wide, so its barrier may depend on that width.", "r²SCAN": 2.67, "PBEsol": 2.38, "RPBE": 2.42}, {"member": "coincidence interface of tetragonal MoSi2(110) with TiN(001)", "r²SCAN": 1.75, "PBEsol": 1.33, "RPBE": 1.46}, {"member": "coincidence interface of tetragonal MoSi2(110) with bcc Ta(110)", "r²SCAN": 2.03, "PBEsol": 1.85, "RPBE": 1.83}, {"member": "coincidence interface of tetragonal MoSi2(110) with hcp Co(0001)"}, {"member": "coincidence interface of tetragonal MoSi2(110) with two sheets of graphene", "r²SCAN+rVV10": 1.03, "rev-vdW-DF2": 0.87, "RPBE+D4": 0.82}, {"member": "coincidence interface of tetragonal MoSi2(110) with β-Si3N4(0001)", "r²SCAN": 2.75, "PBEsol": 2.47, "RPBE": 2.51}]}, {"quantity": "segregation energy of the lowest state, in eV (negative where it's bound)", "methods_and_checks": [{"for": ["coincidence interface of tetragonal MoSi2(110) with N-terminated TiN(111)", "coincidence interface of tetragonal MoSi2(110) with N-terminated WC-type TaN(0001)", "coincidence interface of tetragonal MoSi2(110) with N-terminated wurtzite AlN(000-1)", "coincidence interface of tetragonal MoSi2(110) with O-terminated α-quartz SiO2(0001)", "coincidence interface of tetragonal MoSi2(110) with Ru(0001)", "coincidence interface of tetragonal MoSi2(110) with Si-terminated 3C-SiC(111)", "coincidence interface of tetragonal MoSi2(110) with Ta-terminated WC-type TaN(0001)", "coincidence interface of tetragonal MoSi2(110) with Ti(0001)", "coincidence interface of tetragonal MoSi2(110) with Ti-terminated TiN(111)", "coincidence interface of tetragonal MoSi2(110) with TiN(001)", "coincidence interface of tetragonal MoSi2(110) with bcc Ta(110)", "coincidence interface of tetragonal MoSi2(110) with β-Si3N4(0001)"], "about": "r²SCAN forms and saddles in the DFT code, from a learned potential's search, with the other methods as single points on those structures, scaled to their own lattices. They're at 0 K, with one defect in a small periodic cell. Each migration barrier counts from the lowest state in its own cell, so an interface that binds the mover can have a higher one than the crystal and still carry more. A migration barrier leaves out the cost of forming the defect. Antisites weren't sought beside a guest, while one of the host's own defects stands for any small group that was found with that atom less or more. Guests weren't tried inside the liner or cap. This sort missed its lab check, of activation energies along wires' interfaces. Differences between liners or caps were off by 0.39 eV, or 128% of their measured size. Real liners and caps are often amorphous, and ours are crystals. The perfect crystal's energy, from which a segregation energy counts, is corrected to a cell of 432 sites, by a method's own change there, or else by that of r²SCAN (or RPBE, for RPBE+D4). In MoSi2 and WSi2 a defect's energy can converge slowly with the cell's size. So a weak binding's sign may differ at a lower coverage. "}, {"for": ["coincidence interface of tetragonal MoSi2(110) with hcp Co(0001)"], "about": "Each migration barrier counts from the lowest state in its own cell, so an interface that binds the mover can have a higher one than the crystal and still carry more. A migration barrier leaves out the cost of forming the defect. Antisites weren't sought beside a guest, while one of the host's own defects stands for any small group that was found with that atom less or more. Guests weren't tried inside the liner or cap. This sort missed its lab check, of activation energies along wires' interfaces. Differences between liners or caps were off by 0.39 eV, or 128% of their measured size. Real liners and caps are often amorphous, and ours are crystals. The perfect crystal's energy, from which a segregation energy counts, is corrected to a cell of 432 sites, by a method's own change there, or else by that of r²SCAN (or RPBE, for RPBE+D4). In MoSi2 and WSi2 a defect's energy can converge slowly with the cell's size. So a weak binding's sign may differ at a lower coverage. "}, {"for": ["coincidence interface of tetragonal MoSi2(110) with two sheets of graphene"], "about": "r²SCAN+rVV10 forms and saddles in the DFT code, from a learned potential's search, with the other methods as single points on those structures, scaled to their own lattices. They're at 0 K, with one defect in a small periodic cell. Each migration barrier counts from the lowest state in its own cell, so an interface that binds the mover can have a higher one than the crystal and still carry more. A migration barrier leaves out the cost of forming the defect. Antisites weren't sought beside a guest, while one of the host's own defects stands for any small group that was found with that atom less or more. Guests weren't tried inside the liner or cap. This sort missed its lab check, of activation energies along wires' interfaces. Differences between liners or caps were off by 0.39 eV, or 128% of their measured size. Real liners and caps are often amorphous, and ours are crystals. The perfect crystal's energy, from which a segregation energy counts, is corrected to a cell of 432 sites, by a method's own change there, or else by that of r²SCAN (or RPBE, for RPBE+D4). In MoSi2 and WSi2 a defect's energy can converge slowly with the cell's size. So a weak binding's sign may differ at a lower coverage. "}], "members": [{"member": "coincidence interface of tetragonal MoSi2(110) with N-terminated TiN(111)", "r²SCAN": -1.46, "PBEsol": -1.22, "RPBE": -1.35}, {"member": "coincidence interface of tetragonal MoSi2(110) with N-terminated WC-type TaN(0001)", "note": "The clean interface already has Si near a site of the crystal's Mo (0.3 Å from the plane). Sites here are named by their atoms in the clean cell. So a guest or vacancy in such an atom's place is really on the other sublattice, and its binding includes that antisite's removal, while the other element in its place restores the crystal's order.", "r²SCAN": -1.38, "PBEsol": -1.19, "RPBE": -1.27}, {"member": "coincidence interface of tetragonal MoSi2(110) with N-terminated wurtzite AlN(000-1)", "note": "At the interface a lone Si vacancy's lowest form has antisites in r²SCAN. Those weren't sought systematically beside the guest, so the pair may be only metastable, and its values don't compare with that vacancy's.", "r²SCAN": -1.57, "PBEsol": -1.29, "RPBE": -1.35}, {"member": "coincidence interface of tetragonal MoSi2(110) with O-terminated α-quartz SiO2(0001)", "note": "For S in place of Si, with one Si vacancy, at the interface: the host can rebuild around it into a structure that is 0.07 eV lower in r²SCAN, at the relaxations' settings. That was set aside, so its forms here are only metastable, and a route through rebuilt ones might have a lower top. The clean interface already has Mo on a site of the crystal's Si (1.3 Å from the plane). Sites here are named by their atoms in the clean cell. So a guest or vacancy in such an atom's place is really on the other sublattice, and its binding includes that antisite's removal, while the other element in its place restores the crystal's order.", "r²SCAN": -1.92, "PBEsol": -1.82, "RPBE": -1.91}, {"member": "coincidence interface of tetragonal MoSi2(110) with Ru(0001)", "r²SCAN": -1.0, "PBEsol": -0.94, "RPBE": -0.96}, {"member": "coincidence interface of tetragonal MoSi2(110) with Si-terminated 3C-SiC(111)", "note": "For S in place of Si, with one Si vacancy, at the interface: at its highest point in either direction the two sides have sheared by 0.6 Å, which one defect couldn't do to a wide interface, so that barrier may depend on the cell's width.", "r²SCAN": -2.12, "PBEsol": -1.63, "RPBE": -1.8}, {"member": "coincidence interface of tetragonal MoSi2(110) with Ta-terminated WC-type TaN(0001)", "note": "For S in place of Si, with one Si vacancy, at the interface: its highest hop along [-111] moves 4 atoms at once, by 8.0 Å in all, in a cell only 9.0 Å wide, so its barrier may depend on that width.", "r²SCAN": -2.1, "PBEsol": -1.93, "RPBE": -1.94}, {"member": "coincidence interface of tetragonal MoSi2(110) with Ti(0001)", "note": "For S in place of Si, with one Si vacancy, at the interface: the host can rebuild around it into a structure that is 1.50 eV lower in r²SCAN, at the relaxations' settings. That was set aside, so its forms here are only metastable, and a route through rebuilt ones might have a lower top. For S in place of Si, with one Si vacancy, at the interface: it probably lies lower just beyond the searched zone, so it may not stay at the interface. For S in place of Si, with one Si vacancy, at the interface: its highest hop along [-111] moves 5 atoms at once, by 7.9 Å in all, in a cell only 9.0 Å wide, so its barrier may depend on that width.", "r²SCAN": -2.3, "PBEsol": -2.17, "RPBE": -2.16}, {"member": "coincidence interface of tetragonal MoSi2(110) with Ti-terminated TiN(111)", "note": "For S in place of Si, with one Si vacancy, at the interface: its highest hop along [-111] moves 4 atoms at once, by 8.4 Å in all, in a cell only 9.0 Å wide, so its barrier may depend on that width.", "r²SCAN": -1.94, "PBEsol": -1.73, "RPBE": -1.78}, {"member": "coincidence interface of tetragonal MoSi2(110) with TiN(001)", "r²SCAN": -2.27, "PBEsol": -1.9, "RPBE": -2.0}, {"member": "coincidence interface of tetragonal MoSi2(110) with bcc Ta(110)", "r²SCAN": -1.48, "PBEsol": -1.29, "RPBE": -1.31}, {"member": "coincidence interface of tetragonal MoSi2(110) with hcp Co(0001)"}, {"member": "coincidence interface of tetragonal MoSi2(110) with two sheets of graphene", "r²SCAN+rVV10": -1.98, "rev-vdW-DF2": -1.91, "RPBE+D4": -2.28}, {"member": "coincidence interface of tetragonal MoSi2(110) with β-Si3N4(0001)", "r²SCAN": -1.69, "PBEsol": -1.34, "RPBE": -1.52}]}, {"quantity": "migration barrier in the easiest direction less the perfect crystal's, in eV", "methods_and_checks": [{"for": ["coincidence interface of tetragonal MoSi2(110) with N-terminated TiN(111)", "coincidence interface of tetragonal MoSi2(110) with N-terminated WC-type TaN(0001)", "coincidence interface of tetragonal MoSi2(110) with N-terminated wurtzite AlN(000-1)", "coincidence interface of tetragonal MoSi2(110) with O-terminated α-quartz SiO2(0001)", "coincidence interface of tetragonal MoSi2(110) with Ru(0001)", "coincidence interface of tetragonal MoSi2(110) with Si-terminated 3C-SiC(111)", "coincidence interface of tetragonal MoSi2(110) with Ta-terminated WC-type TaN(0001)", "coincidence interface of tetragonal MoSi2(110) with Ti(0001)", "coincidence interface of tetragonal MoSi2(110) with Ti-terminated TiN(111)", "coincidence interface of tetragonal MoSi2(110) with TiN(001)", "coincidence interface of tetragonal MoSi2(110) with bcc Ta(110)", "coincidence interface of tetragonal MoSi2(110) with β-Si3N4(0001)"], "about": "r²SCAN forms and saddles in the DFT code, from a learned potential's search, with the other methods as single points on those structures, scaled to their own lattices. They're at 0 K, with one defect in a small periodic cell. Each migration barrier counts from the lowest state in its own cell, so an interface that binds the mover can have a higher one than the crystal and still carry more. A migration barrier leaves out the cost of forming the defect. Antisites weren't sought beside a guest, while one of the host's own defects stands for any small group that was found with that atom less or more. Guests weren't tried inside the liner or cap. This sort missed its lab check, of activation energies along wires' interfaces. Differences between liners or caps were off by 0.39 eV, or 128% of their measured size. Real liners and caps are often amorphous, and ours are crystals."}, {"for": ["coincidence interface of tetragonal MoSi2(110) with hcp Co(0001)"], "about": "Each migration barrier counts from the lowest state in its own cell, so an interface that binds the mover can have a higher one than the crystal and still carry more. A migration barrier leaves out the cost of forming the defect. Antisites weren't sought beside a guest, while one of the host's own defects stands for any small group that was found with that atom less or more. Guests weren't tried inside the liner or cap. This sort missed its lab check, of activation energies along wires' interfaces. Differences between liners or caps were off by 0.39 eV, or 128% of their measured size. Real liners and caps are often amorphous, and ours are crystals."}, {"for": ["coincidence interface of tetragonal MoSi2(110) with two sheets of graphene"], "about": "r²SCAN+rVV10 forms and saddles in the DFT code, from a learned potential's search, with the other methods as single points on those structures, scaled to their own lattices. They're at 0 K, with one defect in a small periodic cell. Each migration barrier counts from the lowest state in its own cell, so an interface that binds the mover can have a higher one than the crystal and still carry more. A migration barrier leaves out the cost of forming the defect. Antisites weren't sought beside a guest, while one of the host's own defects stands for any small group that was found with that atom less or more. Guests weren't tried inside the liner or cap. This sort missed its lab check, of activation energies along wires' interfaces. Differences between liners or caps were off by 0.39 eV, or 128% of their measured size. Real liners and caps are often amorphous, and ours are crystals."}], "members": [{"member": "coincidence interface of tetragonal MoSi2(110) with N-terminated TiN(111)", "r²SCAN": 0.75, "PBEsol": 0.7, "RPBE": 0.61}, {"member": "coincidence interface of tetragonal MoSi2(110) with N-terminated WC-type TaN(0001)", "note": "The clean interface already has Si near a site of the crystal's Mo (0.3 Å from the plane). Sites here are named by their atoms in the clean cell. So a guest or vacancy in such an atom's place is really on the other sublattice, and its binding includes that antisite's removal, while the other element in its place restores the crystal's order.", "r²SCAN": 1.15, "PBEsol": 0.95, "RPBE": 0.85}, {"member": "coincidence interface of tetragonal MoSi2(110) with N-terminated wurtzite AlN(000-1)", "note": "At the interface a lone Si vacancy's lowest form has antisites in r²SCAN. Those weren't sought systematically beside the guest, so the pair may be only metastable, and its values don't compare with that vacancy's.", "r²SCAN": 1.32, "PBEsol": 1.14, "RPBE": 1.17}, {"member": "coincidence interface of tetragonal MoSi2(110) with O-terminated α-quartz SiO2(0001)", "note": "For S in place of Si, with one Si vacancy, at the interface: the host can rebuild around it into a structure that is 0.07 eV lower in r²SCAN, at the relaxations' settings. That was set aside, so its forms here are only metastable, and a route through rebuilt ones might have a lower top. The clean interface already has Mo on a site of the crystal's Si (1.3 Å from the plane). Sites here are named by their atoms in the clean cell. So a guest or vacancy in such an atom's place is really on the other sublattice, and its binding includes that antisite's removal, while the other element in its place restores the crystal's order.", "r²SCAN": 2.09, "PBEsol": 2.09, "RPBE": 2.15}, {"member": "coincidence interface of tetragonal MoSi2(110) with Ru(0001)", "r²SCAN": 1.17, "PBEsol": 1.19, "RPBE": 1.14}, {"member": "coincidence interface of tetragonal MoSi2(110) with Si-terminated 3C-SiC(111)", "note": "For S in place of Si, with one Si vacancy, at the interface: at its highest point in either direction the two sides have sheared by 0.6 Å, which one defect couldn't do to a wide interface, so that barrier may depend on the cell's width.", "r²SCAN": 1.18, "RPBE": 1.0}, {"member": "coincidence interface of tetragonal MoSi2(110) with Ta-terminated WC-type TaN(0001)", "note": "For S in place of Si, with one Si vacancy, at the interface: its highest hop along [-111] moves 4 atoms at once, by 8.0 Å in all, in a cell only 9.0 Å wide, so its barrier may depend on that width.", "r²SCAN": 1.37, "PBEsol": 1.09, "RPBE": 1.2}, {"member": "coincidence interface of tetragonal MoSi2(110) with Ti(0001)", "note": "For S in place of Si, with one Si vacancy, at the interface: the host can rebuild around it into a structure that is 1.50 eV lower in r²SCAN, at the relaxations' settings. That was set aside, so its forms here are only metastable, and a route through rebuilt ones might have a lower top. For S in place of Si, with one Si vacancy, at the interface: it probably lies lower just beyond the searched zone, so it may not stay at the interface. For S in place of Si, with one Si vacancy, at the interface: its highest hop along [-111] moves 5 atoms at once, by 7.9 Å in all, in a cell only 9.0 Å wide, so its barrier may depend on that width.", "r²SCAN": 1.16, "PBEsol": 1.12, "RPBE": 1.09}, {"member": "coincidence interface of tetragonal MoSi2(110) with Ti-terminated TiN(111)", "note": "For S in place of Si, with one Si vacancy, at the interface: its highest hop along [-111] moves 4 atoms at once, by 8.4 Å in all, in a cell only 9.0 Å wide, so its barrier may depend on that width.", "r²SCAN": 1.52, "PBEsol": 1.26, "RPBE": 1.37}, {"member": "coincidence interface of tetragonal MoSi2(110) with TiN(001)", "r²SCAN": 0.6, "PBEsol": 0.21, "RPBE": 0.42}, {"member": "coincidence interface of tetragonal MoSi2(110) with bcc Ta(110)", "r²SCAN": 0.88, "PBEsol": 0.72, "RPBE": 0.78}, {"member": "coincidence interface of tetragonal MoSi2(110) with hcp Co(0001)"}, {"member": "coincidence interface of tetragonal MoSi2(110) with two sheets of graphene", "r²SCAN+rVV10": -0.15, "rev-vdW-DF2": -0.21, "RPBE+D4": -0.41}, {"member": "coincidence interface of tetragonal MoSi2(110) with β-Si3N4(0001)", "r²SCAN": 1.6, "PBEsol": 1.35, "RPBE": 1.46}]}, {"quantity": "activation energy of that mover's dilute flux in the easiest direction less the perfect crystal's, in eV (with the segregation energy counted)", "methods_and_checks": [{"for": ["coincidence interface of tetragonal MoSi2(110) with N-terminated TiN(111)", "coincidence interface of tetragonal MoSi2(110) with N-terminated WC-type TaN(0001)", "coincidence interface of tetragonal MoSi2(110) with N-terminated wurtzite AlN(000-1)", "coincidence interface of tetragonal MoSi2(110) with O-terminated α-quartz SiO2(0001)", "coincidence interface of tetragonal MoSi2(110) with Ru(0001)", "coincidence interface of tetragonal MoSi2(110) with Si-terminated 3C-SiC(111)", "coincidence interface of tetragonal MoSi2(110) with Ta-terminated WC-type TaN(0001)", "coincidence interface of tetragonal MoSi2(110) with Ti(0001)", "coincidence interface of tetragonal MoSi2(110) with Ti-terminated TiN(111)", "coincidence interface of tetragonal MoSi2(110) with TiN(001)", "coincidence interface of tetragonal MoSi2(110) with bcc Ta(110)", "coincidence interface of tetragonal MoSi2(110) with β-Si3N4(0001)"], "about": "r²SCAN forms and saddles in the DFT code, from a learned potential's search, with the other methods as single points on those structures, scaled to their own lattices. They're at 0 K, with one defect in a small periodic cell. Each migration barrier counts from the lowest state in its own cell, so an interface that binds the mover can have a higher one than the crystal and still carry more. A migration barrier leaves out the cost of forming the defect. Antisites weren't sought beside a guest, while one of the host's own defects stands for any small group that was found with that atom less or more. Guests weren't tried inside the liner or cap. This sort missed its lab check, of activation energies along wires' interfaces. Differences between liners or caps were off by 0.39 eV, or 128% of their measured size. Real liners and caps are often amorphous, and ours are crystals. The perfect crystal's energy, from which a segregation energy counts, is corrected to a cell of 432 sites, by a method's own change there, or else by that of r²SCAN (or RPBE, for RPBE+D4). In MoSi2 and WSi2 a defect's energy can converge slowly with the cell's size. So a weak binding's sign may differ at a lower coverage. "}, {"for": ["coincidence interface of tetragonal MoSi2(110) with hcp Co(0001)"], "about": "Each migration barrier counts from the lowest state in its own cell, so an interface that binds the mover can have a higher one than the crystal and still carry more. A migration barrier leaves out the cost of forming the defect. Antisites weren't sought beside a guest, while one of the host's own defects stands for any small group that was found with that atom less or more. Guests weren't tried inside the liner or cap. This sort missed its lab check, of activation energies along wires' interfaces. Differences between liners or caps were off by 0.39 eV, or 128% of their measured size. Real liners and caps are often amorphous, and ours are crystals. The perfect crystal's energy, from which a segregation energy counts, is corrected to a cell of 432 sites, by a method's own change there, or else by that of r²SCAN (or RPBE, for RPBE+D4). In MoSi2 and WSi2 a defect's energy can converge slowly with the cell's size. So a weak binding's sign may differ at a lower coverage. "}, {"for": ["coincidence interface of tetragonal MoSi2(110) with two sheets of graphene"], "about": "r²SCAN+rVV10 forms and saddles in the DFT code, from a learned potential's search, with the other methods as single points on those structures, scaled to their own lattices. They're at 0 K, with one defect in a small periodic cell. Each migration barrier counts from the lowest state in its own cell, so an interface that binds the mover can have a higher one than the crystal and still carry more. A migration barrier leaves out the cost of forming the defect. Antisites weren't sought beside a guest, while one of the host's own defects stands for any small group that was found with that atom less or more. Guests weren't tried inside the liner or cap. This sort missed its lab check, of activation energies along wires' interfaces. Differences between liners or caps were off by 0.39 eV, or 128% of their measured size. Real liners and caps are often amorphous, and ours are crystals. The perfect crystal's energy, from which a segregation energy counts, is corrected to a cell of 432 sites, by a method's own change there, or else by that of r²SCAN (or RPBE, for RPBE+D4). In MoSi2 and WSi2 a defect's energy can converge slowly with the cell's size. So a weak binding's sign may differ at a lower coverage. "}], "members": [{"member": "coincidence interface of tetragonal MoSi2(110) with N-terminated TiN(111)", "r²SCAN": -0.71, "PBEsol": -0.52, "RPBE": -0.74}, {"member": "coincidence interface of tetragonal MoSi2(110) with N-terminated WC-type TaN(0001)", "note": "The clean interface already has Si near a site of the crystal's Mo (0.3 Å from the plane). Sites here are named by their atoms in the clean cell. So a guest or vacancy in such an atom's place is really on the other sublattice, and its binding includes that antisite's removal, while the other element in its place restores the crystal's order.", "r²SCAN": -0.23, "PBEsol": -0.24, "RPBE": -0.43}, {"member": "coincidence interface of tetragonal MoSi2(110) with N-terminated wurtzite AlN(000-1)", "note": "At the interface a lone Si vacancy's lowest form has antisites in r²SCAN. Those weren't sought systematically beside the guest, so the pair may be only metastable, and its values don't compare with that vacancy's.", "r²SCAN": -0.25, "PBEsol": -0.15, "RPBE": -0.18}, {"member": "coincidence interface of tetragonal MoSi2(110) with O-terminated α-quartz SiO2(0001)", "note": "For S in place of Si, with one Si vacancy, at the interface: the host can rebuild around it into a structure that is 0.07 eV lower in r²SCAN, at the relaxations' settings. That was set aside, so its forms here are only metastable, and a route through rebuilt ones might have a lower top. The clean interface already has Mo on a site of the crystal's Si (1.3 Å from the plane). Sites here are named by their atoms in the clean cell. So a guest or vacancy in such an atom's place is really on the other sublattice, and its binding includes that antisite's removal, while the other element in its place restores the crystal's order.", "r²SCAN": 0.17, "PBEsol": 0.28, "RPBE": 0.24}, {"member": "coincidence interface of tetragonal MoSi2(110) with Ru(0001)", "r²SCAN": 0.17, "PBEsol": 0.25, "RPBE": 0.18}, {"member": "coincidence interface of tetragonal MoSi2(110) with Si-terminated 3C-SiC(111)", "note": "For S in place of Si, with one Si vacancy, at the interface: at its highest point in either direction the two sides have sheared by 0.6 Å, which one defect couldn't do to a wide interface, so that barrier may depend on the cell's width.", "r²SCAN": -0.94, "RPBE": -0.79}, {"member": "coincidence interface of tetragonal MoSi2(110) with Ta-terminated WC-type TaN(0001)", "note": "For S in place of Si, with one Si vacancy, at the interface: its highest hop along [-111] moves 4 atoms at once, by 8.0 Å in all, in a cell only 9.0 Å wide, so its barrier may depend on that width.", "r²SCAN": -0.73, "PBEsol": -0.84, "RPBE": -0.74}, {"member": "coincidence interface of tetragonal MoSi2(110) with Ti(0001)", "note": "For S in place of Si, with one Si vacancy, at the interface: the host can rebuild around it into a structure that is 1.50 eV lower in r²SCAN, at the relaxations' settings. That was set aside, so its forms here are only metastable, and a route through rebuilt ones might have a lower top. For S in place of Si, with one Si vacancy, at the interface: it probably lies lower just beyond the searched zone, so it may not stay at the interface. For S in place of Si, with one Si vacancy, at the interface: its highest hop along [-111] moves 5 atoms at once, by 7.9 Å in all, in a cell only 9.0 Å wide, so its barrier may depend on that width.", "r²SCAN": -1.13, "PBEsol": -1.06}, {"member": "coincidence interface of tetragonal MoSi2(110) with Ti-terminated TiN(111)", "note": "For S in place of Si, with one Si vacancy, at the interface: its highest hop along [-111] moves 4 atoms at once, by 8.4 Å in all, in a cell only 9.0 Å wide, so its barrier may depend on that width.", "r²SCAN": -0.42, "PBEsol": -0.47, "RPBE": -0.41}, {"member": "coincidence interface of tetragonal MoSi2(110) with TiN(001)", "r²SCAN": -1.68, "PBEsol": -1.69, "RPBE": -1.59}, {"member": "coincidence interface of tetragonal MoSi2(110) with bcc Ta(110)", "r²SCAN": -0.6, "PBEsol": -0.57, "RPBE": -0.52}, {"member": "coincidence interface of tetragonal MoSi2(110) with hcp Co(0001)"}, {"member": "coincidence interface of tetragonal MoSi2(110) with two sheets of graphene", "r²SCAN+rVV10": -2.13, "rev-vdW-DF2": -2.12, "RPBE+D4": -2.69}, {"member": "coincidence interface of tetragonal MoSi2(110) with β-Si3N4(0001)", "r²SCAN": -0.09, "PBEsol": 0.01, "RPBE": -0.06}]}]}